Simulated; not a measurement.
{"title": "Ordered monolayers of R–SiMe₂(NMe₂) (R = biphenyl-4-yl) on α-quartz SiO₂(0001) with 9.7 geminal silanols per nm²", "method": "Plane-wave PAW DFT in VASP 6.6.1, at 0 K with no vibrations. rev-vdW-DF2 relaxed the structures, and r²SCAN+rVV10, optB88-vdW and BEEF-vdW are single points on those. The three vdW-DFs use VASP's recommended PAW datasets at 500 eV, and r²SCAN+rVV10 harder ones at 600 eV. The single points have real-space projectors, a dipole correction and on a metal a finer mesh of k-points than the relaxations. Smearing is Gaussian, of 0.15 eV on a metal and otherwise 0.03, and energies are extrapolated to none. At each density, rigid molecules with extended chains were packed from random starts, the learned potential PET-MAD-S with D3 relaxed and varied the best of those, and DFT relaxed the lowest few. The free molecule is the lowest of up to four conformers, with its chain extended.", "known_errors": "This kind of calculation missed our marks against measured monolayers, each of which was compared at its measured density, or else at the one with the lowest energy per molecule. For 33 layers the change of work function was off by 0.5 to 0.6 eV (69 to 87%, by the functional), mostly too negative, which is about as poor as guessing one value. Only 8 of those were measured from a clean face, and there rev-vdW-DF2 was off by 0.4 eV (56%). The tilts of 22 were off by 23° (109%), mostly too large. The thicknesses of 13 were off by 18%, and the densities of 18 by 19%, both mostly too small. The energies are unchecked. A second, harder search of 55 random layers found a packing over 0.1 eV lower for 3 of them, by up to 0.3 eV (16%). It moved their changes of work function, which depend strongly on the packing, by about 0.14 eV (12%) on average, and by up to 1.6 eV. Finer k-points moved 16 layers' energies by at most 0.02 eV (0.3% on average). The layer is a perfect crystal with at most three molecules in its cell, on a flat face. So small a cell can space the heads unevenly, which overstates a layer's crowding. A real layer has disordered chains, domains and pinholes, and may rebuild the face, as thiolates do on Cu, Ag and Au by binding adatoms. The search started from the stated form of the head, with acidic protons free to move, so another form may be lower. No barrier to forming the layer, or to its falling apart, was calculated. The energies leave out the entropy that a gas loses on binding, and any solvent, so they don't by themselves say which density forms. ", "face": {"name": "α-quartz SiO₂(0001) with 9.7 geminal silanols per nm²", "made": "The slab was cut from the bulk crystal, with five planes of Si. Its lowest layers are held at the bulk's places, and their cut bonds are capped with OH. Its top was annealed with the learned potential PET-MAD-S 1.6, and r²SCAN+rVV10 then chose among several forms. It keeps the lattice constants of r²SCAN+rVV10, and was relaxed again in each layer's own cell."}, "molecule": {"formula": "C₁₆H₂₁NSi", "smiles": "CN(C)[Si](C)(C)c1ccc(cc1)c1ccccc1", "R": "biphenyl-4-yl"}, "equation": "O–H* + R–SiMe₂(NMe₂) → O–SiMe₂R* + HNMe₂", "notation": "* marks what is on the face, and a negative energy is downhill from the clean face and the gas. A tilt is from the face's normal, and the thickness runs from the clean face's highest atom to each molecule's highest, both other than H, and is averaged over the cell's molecules. The change of work function is that of the vacuum level over the face, against that under the slab. It leaves out band bending.", "layers": [{"molecules_per_nm²": 3.25, "area_per_molecule_Å²": 30.8, "molecules_in_the_cell": 2, "k_points": "2×2", "energy_of_the_equation_per_molecule_eV": {"rev-vdW-DF2": -0.44, "r²SCAN+rVV10": -0.56, "optB88-vdW": -0.83, "BEEF-vdW": -0.1}, "energy_per_area_in_rev-vdW-DF2_eV_per_nm²": -1.4, "change_of_work_function_eV": {"rev-vdW-DF2": -1.57, "r²SCAN+rVV10": -1.58, "optB88-vdW": -1.58, "BEEF-vdW": -1.55}, "tilt_of_each_tail_degrees": [26, 50], "thickness_Å": 9.1, "each_molecule's_bonds_to_the_face_Å": ["Si–O 1.73", "Si–O 1.69"], "packings_relaxed_with_the_potential": 80, "DFT's_other_packings_above_it_eV_per_molecule": [0.0, 0.05]}, {"molecules_per_nm²": 2.44, "area_per_molecule_Å²": 41.0, "molecules_in_the_cell": 2, "k_points": "2×2", "energy_of_the_equation_per_molecule_eV": {"rev-vdW-DF2": -0.95, "r²SCAN+rVV10": -1.07, "optB88-vdW": -1.36, "BEEF-vdW": -0.85}, "energy_per_area_in_rev-vdW-DF2_eV_per_nm²": -2.3, "change_of_work_function_eV": {"rev-vdW-DF2": -0.47, "r²SCAN+rVV10": -0.46, "optB88-vdW": -0.47, "BEEF-vdW": -0.46}, "tilt_of_each_tail_degrees": [55, 55], "thickness_Å": 7.2, "each_molecule's_bonds_to_the_face_Å": ["Si–O 1.71", "Si–O 1.69"], "packings_relaxed_with_the_potential": 80, "DFT's_other_packings_above_it_eV_per_molecule": [0.02, 0.1], "notes_on_the_results": {"doubts": ["One of the face's O has moved by 1.3 Å under the layer, and the values include that change of the face."]}}, {"molecules_per_nm²": 1.95, "area_per_molecule_Å²": 51.3, "molecules_in_the_cell": 2, "k_points": "2×2", "energy_of_the_equation_per_molecule_eV": {"rev-vdW-DF2": -1.15, "r²SCAN+rVV10": -1.27, "optB88-vdW": -1.56, "BEEF-vdW": -1.1}, "energy_per_area_in_rev-vdW-DF2_eV_per_nm²": -2.2, "change_of_work_function_eV": {"rev-vdW-DF2": -0.79, "r²SCAN+rVV10": -0.79, "optB88-vdW": -0.79, "BEEF-vdW": -0.78}, "tilt_of_each_tail_degrees": [61, 60], "thickness_Å": 6.3, "each_molecule's_bonds_to_the_face_Å": ["Si–O 1.70", "Si–O 1.70"], "packings_relaxed_with_the_potential": 80, "DFT's_other_packings_above_it_eV_per_molecule": [0.05, 0.09]}], "between_the_densities": {"molecules_per_nm²_with_the_lowest_energy_per_molecule": {"rev-vdW-DF2": 1.95, "r²SCAN+rVV10": 1.95, "optB88-vdW": 1.95, "BEEF-vdW": 1.95}, "one_density_is_within_0.05_eV_of_the_lowest_in_every_method": true, "energy_of_each_added_molecule_eV": {"from 1.95 to 2.44 per nm²": {"rev-vdW-DF2": -0.2, "r²SCAN+rVV10": -0.3, "optB88-vdW": -0.6, "BEEF-vdW": 0.1}, "from 2.44 to 3.25 per nm²": {"rev-vdW-DF2": 1.1, "r²SCAN+rVV10": 1.0, "optB88-vdW": 0.8, "BEEF-vdW": 2.1}}, "note": "An added molecule's energy is a small difference between two layers, which magnifies their errors several times."}, "structure_of_one_layer": {"molecules_per_nm²": 2.44, "cell_Å": [[1.84, -9.56, 0.0], [8.279, 1.593, 0.0], [0.0, 0.0, 42.0]], "atoms_Å": ["Si 5.03 -3.81 2.10 held", "O 6.00 -2.67 2.70 held", "O 4.65 -4.84 3.29 held", "Si 3.38 -5.63 3.89 held", "O 7.54 -3.88 4.50", "O 2.69 -4.80 5.11", "Si 7.25 -4.90 5.74", "O 5.80 -4.67 6.45", "O 8.36 -4.64 6.91", "Si 5.06 -3.83 7.63", "O 6.02 -2.67 8.24", "O 9.22 -6.28 8.83", "Si 3.15 -5.14 9.51", "O 5.82 -4.74 1.00 held", "H 5.52 -5.67 1.01 held", "O 3.86 -2.91 1.44 held", "H 2.95 -3.18 1.19 held", "O 6.91 -6.11 10.15", "H 6.02 -5.92 9.76", "O 7.79 -3.61 10.15", "H 7.42 -4.53 10.23", "Si 5.95 -8.59 2.10 held", "O 6.92 -7.45 2.70 held", "O 3.73 -0.06 3.29 held", "Si 2.46 -0.85 3.89 held", "O 6.67 0.90 4.46", "O 1.73 -0.02 5.09", "Si 6.32 -0.12 5.67", "O 4.80 0.10 6.20", "O 7.37 0.10 6.89", "Si 6.00 -8.61 7.42", "O 7.06 -7.48 7.91", "O 8.28 -1.47 8.82", "Si 2.30 -0.32 9.27", "O 4.90 0.03 1.00 held", "H 4.60 -0.89 1.01 held", "O 4.78 -7.69 1.44 held", "H 3.87 -7.96 1.19 held", "O 6.29 -1.40 10.59", "O 6.65 1.22 10.12", "H 6.30 0.30 10.20", "Si 0.43 -2.22 2.10 held", "O 1.40 -1.08 2.70 held", "O 8.33 -1.65 3.29 held", "Si 7.06 -2.45 3.89 held", "O 2.97 -2.26 4.55", "O 6.38 -1.64 5.11", "Si 2.64 -3.31 5.76", "O 1.16 -3.06 6.40", "O 3.73 -3.15 6.96", "Si 0.43 -2.14 7.53", "O 1.43 -1.00 8.06", "O 4.66 -4.82 8.90", "Si 7.04 -2.34 9.48", "O 1.22 -3.15 1.00 held", "H 0.92 -4.08 1.01 held", "O 7.54 0.27 1.44 held", "H 6.63 0.01 1.19 held", "O 2.42 -3.71 9.83", "H 1.47 -3.63 9.54", "O 2.39 -1.23 10.61", "H 2.54 -2.21 10.47", "Si 1.35 -7.00 2.10 held", "O 2.32 -5.86 2.70 held", "O 9.25 -6.43 3.29 held", "Si 7.98 -7.23 3.89 held", "O 3.87 -7.06 4.48", "O 7.30 -6.40 5.12", "Si 3.54 -8.08 5.71", "O 2.11 -7.78 6.41", "O 4.68 -7.86 6.85", "Si 1.39 -6.92 7.59", "O 2.36 -5.81 8.24", "O 3.81 -0.03 8.67", "Si 7.88 -7.12 9.26", "O 2.14 -7.93 1.00 held", "H 1.84 -8.86 1.01 held", "O 8.46 -4.51 1.44 held", "H 7.55 -4.77 1.19 held", "O 1.71 1.15 9.63", "H 0.74 1.25 9.70", "O 3.30 -5.98 10.86", "Si 5.84 -1.46 12.24", "C 4.76 0.02 12.51", "C 5.01 -3.08 12.58", "C 7.37 -1.19 13.29", "C 8.45 -0.43 12.81", "C 9.52 -0.10 13.64", "C 9.55 -0.50 14.98", "C 8.47 -1.26 15.47", "C 7.40 -1.60 14.64", "C 10.70 -0.14 15.84", "C 11.30 1.13 15.73", "C 12.41 1.47 16.51", "C 12.94 0.55 17.41", "C 12.35 -0.71 17.54", "C 11.24 -1.05 16.76", "H 4.49 0.06 13.58", "H 5.32 0.93 12.28", "H 3.84 -0.01 11.92", "H 4.75 -3.17 13.65", "H 5.65 -3.94 12.33", "H 4.07 -3.17 12.01", "H 8.47 -0.09 11.77", "H 10.36 0.46 13.22", "H 8.46 -1.57 16.52", "H 6.57 -2.18 15.06", "H 10.88 1.86 15.04", "H 12.85 2.46 16.41", "H 13.81 0.81 18.01", "H 12.76 -1.44 18.24", "H 10.80 -2.05 16.85", "Si 2.78 -6.39 12.42", "C 1.41 -5.28 12.98", "C 2.22 -8.16 12.44", "C 4.27 -6.21 13.54", "C 5.55 -6.50 13.06", "C 6.68 -6.36 13.86", "C 6.57 -5.93 15.19", "C 5.29 -5.65 15.69", "C 4.16 -5.78 14.88", "C 7.78 -5.81 16.04", "C 7.95 -4.73 16.92", "C 9.11 -4.62 17.69", "C 10.12 -5.57 17.60", "C 9.96 -6.66 16.73", "C 8.81 -6.78 15.96", "H 1.05 -5.61 13.98", "H 1.73 -4.23 13.07", "H 0.55 -5.31 12.29", "H 3.01 -8.85 12.11", "H 1.32 -8.35 11.83", "H 1.96 -8.42 13.48", "H 5.68 -6.82 12.03", "H 7.67 -6.57 13.44", "H 5.17 -5.33 16.73", "H 3.18 -5.55 15.30", "H 7.17 -3.97 16.98", "H 9.22 -3.76 18.37", "H 11.02 -5.48 18.20", "H 10.74 -7.42 16.66", "H 8.69 -7.64 15.30"]}, "run_times": ["rev-vdW-DF2 relaxation of a molecule in VASP, with the learned potential PET-MAD-S choosing the steps, 2 runs (39 atoms): 600 to 675 s each on 32 vCPUs (AMD EPYC).", "single points of a molecule in VASP, in rev-vdW-DF2, optB88-vdW, BEEF-vdW (39 atoms): 456 s on 32 vCPUs (Intel Xeon).", "single points of a molecule in VASP, in r²SCAN+rVV10 (39 atoms): 665 s on 32 vCPUs (AMD EPYC).", "rev-vdW-DF2 relaxation of a molecule in VASP, with the learned potential PET-MAD-S choosing the steps (10 atoms): 458 s on 8 vCPUs (AMD EPYC).", "single points of a molecule in VASP, in rev-vdW-DF2, optB88-vdW, BEEF-vdW (10 atoms): 708 s on 8 vCPUs (AMD EPYC).", "single points of a molecule in VASP, in r²SCAN+rVV10 (10 atoms): 599 s on 8 vCPUs (AMD EPYC).", "search over packings with the learned potential PET-MAD-S and D3, 3 runs (121 to 163 atoms): 851 to 1,492 s each on 32 vCPUs (AMD EPYC).", "rev-vdW-DF2 relaxation in VASP, with the learned potential PET-MAD-S choosing the steps, 17 runs (63 to 163 atoms): 382 to 2,354 s each on 32 vCPUs (AMD EPYC, Intel Xeon).", "single points in VASP, in rev-vdW-DF2, optB88-vdW, BEEF-vdW, 6 runs (63 to 163 atoms): 481 to 1,307 s each on 32 vCPUs (AMD EPYC, Intel Xeon).", "single points in VASP, in r²SCAN+rVV10, 6 runs (63 to 163 atoms): 358 to 1,890 s each on 32 vCPUs (AMD EPYC).", "single points in VASP, in rev-vdW-DF2, with spin, 3 runs (121 to 163 atoms): 432 to 1,051 s each on 32 vCPUs (AMD EPYC, Intel Xeon)."]}